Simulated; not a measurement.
{"formula": "Fr4Sb2Se5", "space_group": "Cm", "property": "Bader charges", "method": {"name": "r²SCAN+rVV10, with Bader's analysis of the density", "program": "our DFT code", "known_error": "In our tests on over 100 crystals, our DFT code's and VASP's mean charges of an element differed by 0.01 e in the median, and by about 0.3 e at most, in perchlorates, where our DFT code's match a calculation with all the electrons."}, "notes": ["Sites are numbered by element in the order of the structure's list, and are given only where an element's atoms differ by 0.05 e or more.", "A Bader charge is not an oxidation state: in a salt it's usually smaller, and in an alloy it also counts how the atoms share the space.", "Our own script averages the atoms' charges, and gives any maximum of the density on a bond between two like atoms of a non-metal or metalloid to those atoms.", "The values leave out spin–orbit coupling.", "The remaining notes are on the crystal's structure and ground state.", "Nearly all the compounds of Fr from which the hull is built are copies of like elements' compounds, so a missing competing phase is likelier than usual.", "The gap in r²SCAN+rVV10 is typically 20 to 30% too narrow, by our tests.", "With spin–orbit coupling a gap in r²SCAN+rVV10 is usually too narrow, so it needn't be nearer the real one than the gap without."], "structure": {"cell": {"a": 11.81, "b": 8.536, "c": 10.114, "beta": 106.37}, "sites": [["Fr", "2a", 0, 0, 0], ["Fr", "2a", 0.1127, 0, 0.5798], ["Fr", "2a", 0.3518, 0, 0.3437], ["Fr", "2a", 0.676, 0, 0.6293], ["Sb", "2a", 0.4435, 0, 0.8712], ["Sb", "2a", 0.7135, 0, 0.2505], ["Se", "2a", 0.6756, 0, 0.9819], ["Se", "4b", 0.0933, 0.2689, 0.2901], ["Se", "4b", 0.4209, 0.2231, 0.7006]], "relaxed_in": "r²SCAN+rVV10", "starting_structure": "a guess, made by putting other elements into another crystal's structure, with its cell estimated from like compounds, by learned potentials and a fit to DFT's volumes"}, "values": {"mean_charges_e": {"Fr": 0.8, "Sb": 0.81, "Se": -0.96}, "charges_of_unlike_sites_e": {"Se1": -0.8, "Se2": -1.0, "Se3": -1.01}, "mean_basin_volumes_Å3": {"Fr": 44.5, "Sb": 36.2, "Se": 43.1}}, "ground_state": {"method": "r²SCAN+rVV10", "program": "our DFT code", "energy_above_hull_meV_per_atom": 33, "magnetic_order": "none"}, "notes_on_the_results": {"notes": ["The basins leave out 5% of the cell, where the density is under 0.001 electrons per bohr³."]}, "run_times": {"this_property": ["Our DFT code, r²SCAN+rVV10 single point with Bader charges (11 atoms, 75 k-points): 28 s on 16 vCPUs (Intel Xeon)."]}}